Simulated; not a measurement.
{"material": "amorphous Al₅₇Si₂₅Sc₁₈ oxide", "family": "silicate, aluminate and oxynitride glasses", "design": {"Al": 57, "Mg": 0, "Sr": 0, "La": 0, "Y": 0, "Sc": 18, "Ta": 0, "Ti": 0, "nitrogen": 0}, "nominal_atomic_percent": {"Al": 21.71, "Si": 9.52, "Sc": 6.86, "O": 61.91}, "method": "One small cell of this glass, which a learned potential quenched from the melt. r²SCAN in the DFT code relaxed the atoms without spin, in a cell whose volume the potential had set, and HSE06 was run on the result. A gap lies between a cell's highest filled and lowest empty levels at Γ, so tail and defect states count. The formation energy is from the elements' crystals and O₂ and N₂ molecules, with no correction. The quench is many orders of magnitude faster than any real melt's, and the glass has no hydrogen or pores, so a deposited film may be denser or lighter. This composition may crystallise or unmix when it is really melted.", "check_against_measurements": "None of these values has been checked against measurements.", "atoms_in_the_cell": {"Al": 17, "O": 49, "Sc": 5, "Si": 8}, "shows_crystalline_order": false, "formation_energy_ev_per_atom": -3.157, "r2scan_gap_ev": 4.456, "hse06_gap_ev": 5.728, "relaxation": {"converged": true, "steps": 8, "energy_change_ev": -0.098, "largest_force_left_ev_per_angstrom": 0.021}, "structure_from_the_learned_potential": {"cubic_cell_side_angstrom": 9.984, "positions_angstrom": {"Al": [[4.696, 0.099, 1.892], [6.721, 4.705, 5.016], [4.204, 3.431, 4.054], [1.852, 8.997, 1.451], [0.437, 7.162, 3.527], [1.465, 6.586, 0.521], [0.534, 0.597, 7.333], [2.216, 1.559, 2.959], [5.15, 1.273, 8.827], [6.66, 7.307, 5.461], [2.461, 3.659, 0.335], [6.069, 2.502, 6.617], [9.543, 8.723, 9.57], [9.336, 4.317, 3.26], [2.818, 2.716, 7.244], [1.28, 4.773, 7.752], [2.02, 7.907, 8.282]], "O": [[4.77, 5.936, 1.61], [0.534, 1.174, 3.2], [2.322, 4.234, 6.321], [7.287, 3.79, 6.668], [5.076, 3.394, 2.544], [8.117, 0.958, 3.86], [3.221, 2.006, 4.303], [1.929, 3.37, 8.636], [7.817, 6.009, 5.919], [4.165, 3.869, 0.098], [6.808, 1.7, 8.244], [8.032, 9.386, 9.027], [2.951, 0.091, 2.267], [5.956, 7.59, 6.978], [6.726, 4.209, 0.923], [3.249, 4.925, 3.985], [4.881, 9.804, 7.91], [0.773, 3.873, 4.16], [5.362, 3.567, 5.309], [0.626, 8.952, 8.08], [2.21, 1.094, 6.965], [4.896, 8.335, 1.952], [4.957, 1.024, 0.486], [1.976, 2.349, 1.382], [9.825, 8.738, 3.899], [6.941, 8.738, 4.573], [4.508, 2.4, 7.571], [7.703, 3.884, 3.818], [9.776, 4.6, 6.984], [3.372, 8.083, 7.249], [9.317, 6.002, 2.806], [1.576, 4.968, 0.96], [1.686, 6.228, 8.541], [9.772, 0.599, 5.798], [7.951, 1.459, 0.669], [2.389, 8.129, 0.016], [3.936, 8.661, 4.619], [1.34, 6.398, 4.868], [9.565, 1.481, 8.61], [9.115, 3.447, 1.746], [5.749, 6.17, 4.445], [8.029, 5.46, 8.709], [7.09, 7.073, 1.003], [1.756, 7.444, 2.318], [5.839, 0.798, 3.016], [9.779, 7.13, 0.232], [0.377, 9.738, 0.832], [5.937, 0.976, 5.626], [4.973, 7.492, 9.398]], "Sc": [[3.847, 0.04, 5.946], [0.023, 1.787, 1.05], [8.365, 5.628, 0.706], [7.15, 2.591, 2.228], [4.042, 7.002, 3.577]], "Si": [[5.164, 4.371, 1.226], [8.039, 1.015, 9.082], [9.603, 0.295, 4.245], [8.256, 5.008, 7.21], [4.873, 8.177, 7.949], [1.835, 4.865, 4.828], [5.533, 7.26, 0.911], [6.676, 0.298, 4.324]]}}, "structure_relaxed_by_dft": {"cubic_cell_side_angstrom": 9.984, "positions_angstrom": {"Al": [[4.687, 0.086, 1.899], [6.713, 4.723, 5.03], [4.214, 3.427, 4.045], [1.852, 8.998, 1.46], [0.428, 7.151, 3.523], [1.483, 6.583, 0.538], [0.528, 0.576, 7.327], [2.213, 1.579, 2.957], [5.163, 1.247, 8.804], [6.661, 7.324, 5.477], [2.477, 3.661, 0.338], [6.075, 2.52, 6.607], [9.531, 8.708, 9.57], [9.333, 4.315, 3.281], [2.805, 2.71, 7.241], [1.278, 4.781, 7.739], [2.021, 7.895, 8.289]], "O": [[4.762, 5.926, 1.569], [0.545, 1.145, 3.201], [2.319, 4.226, 6.318], [7.285, 3.813, 6.67], [5.077, 3.411, 2.531], [8.117, 0.957, 3.851], [3.234, 2.005, 4.3], [1.926, 3.374, 8.639], [7.821, 6.017, 5.904], [4.186, 3.831, 0.085], [6.81, 1.695, 8.232], [8.028, 9.391, 9.019], [2.947, 0.108, 2.276], [5.953, 7.536, 7.005], [6.746, 4.227, 0.923], [3.25, 4.923, 3.982], [4.92, 9.794, 7.854], [0.78, 3.865, 4.158], [5.353, 3.587, 5.311], [0.623, 8.939, 8.084], [2.207, 1.085, 6.958], [4.877, 8.314, 2.002], [4.924, 0.934, 0.443], [1.959, 2.353, 1.378], [9.795, 8.72, 3.894], [6.941, 8.754, 4.588], [4.5, 2.375, 7.548], [7.692, 3.902, 3.828], [9.772, 4.61, 6.973], [3.378, 8.083, 7.263], [9.317, 5.986, 2.794], [1.646, 4.976, 0.996], [1.685, 6.217, 8.553], [9.768, 0.579, 5.792], [7.958, 1.477, 0.642], [2.379, 8.12, 0.025], [3.927, 8.66, 4.649], [1.329, 6.388, 4.873], [9.566, 1.477, 8.591], [9.121, 3.394, 1.8], [5.734, 6.194, 4.457], [8.023, 5.492, 8.709], [7.079, 7.134, 1.033], [1.75, 7.445, 2.326], [5.833, 0.8, 3.009], [9.789, 7.118, 0.235], [0.375, 9.729, 0.824], [5.944, 0.997, 5.606], [4.977, 7.558, 9.426]], "Sc": [[3.882, 0.056, 5.946], [0.012, 1.751, 1.068], [8.339, 5.708, 0.701], [7.18, 2.634, 2.209], [4.04, 7.013, 3.606]], "Si": [[5.17, 4.368, 1.208], [8.047, 1.014, 9.064], [9.591, 0.281, 4.238], [8.253, 5.032, 7.216], [4.877, 8.17, 7.946], [1.837, 4.861, 4.82], [5.518, 7.27, 0.931], [6.677, 0.304, 4.31]]}}, "run_times": ["a learned potential's quench at 7 K/ps in LAMMPS, 4 melts to a run, 4 runs (399 atoms): 3,252 to 3,476 s each on 4 vCPUs (AMD EPYC).", "a learned potential's quench of 6 small cells in LAMMPS (79 atoms): 148 s on 4 vCPUs (AMD EPYC).", "r²SCAN relaxation, 6 runs (79 to 81 atoms): 15 to 41 s each on 16 vCPUs (AMD EPYC, Intel Xeon).", "r²SCAN single point, 6 runs (79 to 81 atoms): 5 to 11 s each on 16 vCPUs (AMD EPYC, Intel Xeon).", "HSE06 single point, 6 runs (79 to 81 atoms): 11 to 21 s each on 16 vCPUs (AMD EPYC, Intel Xeon)."]}